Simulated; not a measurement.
{"formula": "FrCmTe2", "space_group": "R-3m", "property": "a calculation that gave no result", "of": {"calculation": "magnetocrystalline anisotropy", "settings": {"functional": "r2SCAN", "self-consistent": true}}, "method": {"name": "magnetocrystalline anisotropy, for the crystal as relaxed in r²SCAN+rVV10", "program": "dft"}, "notes": ["The remaining notes are on the crystal's structure and ground state.", "Nearly all the compounds of Cm and Fr from which the hull is built are copies of like elements' compounds, so a missing competing phase is likelier than usual.", "The gap in r²SCAN+rVV10 is typically 20 to 30% too narrow, by our tests.", "With spin–orbit coupling a gap in r²SCAN+rVV10 is usually too narrow, so it needn't be nearer the real one than the gap without.", "r²SCAN+rVV10 can choose the wrong magnetic order, or give one to a crystal that really has none."], "structure": {"cell": {"a": 4.585, "c": 27.121}, "sites": [["Fr", "3a", 0, 0, 0], ["Cm", "3b", 0, 0, 0.5], ["Te", "6c", 0, 0, 0.23]], "relaxed_in": "r²SCAN+rVV10", "starting_structure": "a guess, made by putting other elements into another crystal's structure, with its cell estimated from like compounds, by learned potentials and a fit to DFT's volumes"}, "ground_state": {"method": "r²SCAN+rVV10", "program": "dft", "energy_above_hull_meV_per_atom": 0, "magnetic_order": "antiferromagnetic"}, "notes_on_the_results": {"notes": ["The anisotropy is not settled, since second variation fails for a 5f shell, and self-consistent runs alone aren't made for an order of so low a symmetry. The finest k-mesh has 30 points, with 181 empty bands and a smearing of 0.05 eV."]}, "run_times": {"this_calculation": ["r²SCAN single point with force-theorem magnetic anisotropy (8 atoms, 30 k-points, spin-polarised): 2.9 min on 4 vCPUs (Intel Xeon).", "pymatgen, Ewald sums of magnetic dipoles: 1 s on 4 vCPUs (AMD EPYC).", "Together these used 11 vCPU-minutes."]}}